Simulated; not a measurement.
{"material": "Pm-3m TbHg(100) on R-3m CuAlO₂(01-12)", "family": "metals on semiconductors and insulators", "design": {"substrate": "CuAlO2", "film": "TbHg", "fit": 1}, "method": "One abrupt interface between two stoichiometric slabs in vacuum, at 0 K, with the film strained to the substrate. Indices are on the axes of each space group's standard setting. Each crystal was relaxed beforehand in r²SCAN+rVV10 in VASP. The learned potential PET-MAD ranked its faces and endings, and with D3 chose the arrangement, and but for magnetic metals and some other magnets set the film's thinning and inner displacements and each slab's far face, which DFT holds as they are. r²SCAN+rVV10 in our DFT code (PAW, 480 eV, dipole correction) relaxed up to 6 Å on each side of the interface, and the same atoms of each slab alone, for up to three pairs of endings. The values are those of the pair with the highest work of separation less the cost of its two cuts, which is the potential's less what the bare slabs gain in DFT. Band edges are those of the unstrained bulk crystals in HSE06, plus any spin–orbit shift from r²SCAN in VASP, lined up by the atoms' potentials in each slab's middle, and followed to the interface along any field there.", "check_against_measurements": {"summary": "The barriers were compared with published measurements on 249 pairs, whatever face was measured and with a pair's two barriers related by its measured gap, and were 0.45 eV off for electrons and 0.53 for holes (root mean square), with the largest misses on wide gaps. Their differences between two substrates under one metal beat predicting none, though for electrons only narrowly without the gaps of over 5 eV, but those between two metals on one substrate didn't: they were 0.44 eV off against 0.38, though 70% of those measured at 0.2 eV or more had the right sign. The works were compared with those of 62 pairs, mostly from liquid drops on ceramics or glass and then raised by 28% (the median by which the solid metals' calculated surface energies exceed their liquids' measured surface tensions), and were 0.76 J/m² too high on average, most of all on nitrides, SiC and diamond, and their differences were worse than predicting none (1.04 against 0.54 J/m²). The dipole is unchecked. Where two metals' barriers were calculated to differ by 0.65 eV or more, the measured difference was typically a third of that, so a ranking of metals is the calculation's, and may not hold in real contacts. The 25 electron barriers that were calculated at 0.6 eV or less, with 1.5 eV or more for holes, were 0.5 eV too low on average. About a fifth of the library was added after this comparison: most of its magnets, ordered alloys and semimetals, every crystal of over 24 atoms, and those with Pr, Nd or a noble gas. Eleven electron barriers with those metals, seven of them Cr's, were then 0.77 eV off, or 0.43 without Cr on BN, which was 2.2 eV too low. Three more were stopped unfinished.", "properties": {"electron barrier": {"bar": "missed, with an error in a change of substrate of 0.63 eV, against a bar of 0.40 and 1.31 for predicting no change", "least_change_taken_as_resolved": "0.65 eV"}, "hole barrier": {"bar": "missed, with an error in a change of substrate of 0.80 eV, against a bar of 0.40 and 1.71 for predicting no change", "least_change_taken_as_resolved": "0.8 eV"}}, "failed": {"a barrier's change between two metals on one substrate": "an error of 0.44 eV, against a bar of 0.40 and 0.38 for predicting no change", "work of separation": "an error in a change of 1.04 J/m², against a bar of 0.45 and 0.54 for predicting no change"}}, "known_limit": "Against measurements of liquid metals on crystals with a gap, this method's works of separation did worse than predicting no change. They are those of ideal, clean faces, and can be many times the measured ones, above all on diamond, SiC and nitrides. Where our DFT code holds a lanthanide's 4f shell in the core, it uses pslibrary's PAW files with an added f projector. That projector was set by agreement with VASP, so a repeat in VASP isn't wholly independent. Our DFT code often warns that a k-mesh, which is shifted off Γ, lacks the crystal's symmetry. For 107 bulk crystals with that warning, the HSE06 gaps were within 0.1 eV of VASP's. Its effect on the slabs is untested.", "warnings": ["The 4f electrons of Tb are held in the core, as for a trivalent atom, by pslibrary's PAW files with an added f projector that was set by agreement with VASP.", "Nothing tests how far the two crystals would react in time, or whether this interface could be grown. Other faces, endings or oxygen contents can give very different values."], "caution": "Some of these results are doubtful; see the notes after them.", "substrate": {"formula": "CuAlO2", "space_group": "R-3m", "lattice_lengths_A": [2.834, 2.834, 16.945], "face": "(01-12)", "cells_in_the_ending": 1, "outer_planes_before_relaxing": "O, CuAl at 0.5 Å, O at 1.0 Å, O at 2.4 Å", "on_the_relaxed_bare_face": "each element's outermost atom lies at a depth of 0.0 Å for O, 0.5 Å for Cu and 0.6 Å for Al", "hse06_gap_eV": 3.5, "r2scan_rvv10_gap_without_spin_orbit_coupling_eV": 2.24, "spin_orbit_coupling_included": true, "bare_ionisation_energy_eV": 5.93, "bare_electron_affinity_eV": 2.43}, "film": {"formula": "TbHg", "space_group": "Pm-3m", "lattice_lengths_A": [3.695, 3.695, 3.695], "face": "(100)", "cells_in_the_ending": 1, "outer_planes_before_relaxing": "Tb, Hg at 1.8 Å", "on_the_relaxed_bare_face": "each element's outermost atom lies at a depth of 0.0 Å for Tb and 1.6 Å for Hg", "note": "The lattice lengths are the unstrained crystal's, and the bare levels the strained film's.", "bare_work_function_eV": 3.39}, "fit": "5 cells of TbHg(100) on 4 of CuAlO₂(01-12), with [02-1] along [4-1-3-1], in 66.7 Å² and 168 atoms; the film is strained by +0.7% and −3.0% in the plane and +1.5% along its normal", "values": {"electron_barrier_eV": 0.98, "hole_barrier_eV": 2.51, "work_of_separation_J_per_m2": 2.01, "shortest_distance_across_A": 2.25, "interface_dipole_eV": -0.03}, "standard_errors": {}, "definitions": {"electron_barrier_eV": "The substrate's conduction edge less the Fermi level.", "hole_barrier_eV": "The Fermi level less the substrate's valence edge.", "work_of_separation_J_per_m2": "The energy to part the interface into two relaxed slabs, with the film still strained.", "shortest_distance_across_A": "The shortest distance between an atom of the substrate and one of the film.", "interface_dipole_eV": "How far joining raises the film's levels against the substrate's, from where a common vacuum level puts them."}, "search": ["the learned potential PET-MAD, with D3's dispersion, relaxed 32 placings of 2 pairs of endings, and has a work of separation of 1.96 J/m² for this one", "CuAlO₂ ends, before relaxing and in one cell of its face, in O, CuAl at 0.5 Å, O at 1.0 Å, O at 2.4 Å", "TbHg ends, before relaxing and in one cell of its face, in Tb, Hg at 1.8 Å", "the potential has no spin, and was given Y in place of Tb"], "other_endings": ["in the same DFT with TbHg ending in Hg, Tb at 1.8 Å, which ranks 1.34 J/m² behind: electron barrier 1.49 eV, hole barrier 2.00 eV, dipole +0.44 eV and work of separation 0.69 J/m², with a bare work function of 4.36 eV for TbHg and Hg–O nearest across (its joined cell's furthest atom, of Hg, moved 0.38 Å)"], "bonding": "shortest distance across 2.25 Å (Tb–O, the film's atom first); contacts within 1.17 times their covalent radii and 0.7 Å of both atoms' shortest: Tb–O 9.0 per nm² at 2.25–2.54 Å, Tb–Cu 10.5 per nm² at 2.69–3.12 Å, Hg–Cu 1.5 per nm² at 2.82 Å", "structure": {"cell_A": [[5.669, 5.881, 0.0], [-5.669, 5.881, 0.0], [0.0, 0.0, 46.08]], "symbols": "O Cu Al O O Cu Al O O Cu Al O O Cu Al O O Cu Al O O Cu Al O O Cu Al O O Cu Al O O Cu Al O O Cu Al O O Cu Al O O Cu Al O O Cu Al O O Cu Al O O Cu Al O O Cu Al O O Cu Al O O Cu Al O O Cu Al O O Cu Al O O Cu Al O O Cu Al O O Cu Al O O Cu Al O O Cu Al O O Cu Al O O Cu Al O O Cu Al O O Cu Al O O Cu Al O O Cu Al O O Cu Al O Hg Tb Hg Tb Hg Tb Hg Tb Hg Tb Hg Tb Hg Tb Hg Tb Hg Tb Hg Tb Hg Tb Hg Tb Hg Tb Hg Tb Hg Tb Hg Tb Hg Tb Hg Tb Hg Tb Hg Tb", "substrate_atoms": 128, "positions_from_the_learned_potential_A": [[-1.42, 8.7, 6.67], [-1.42, 6.91, 7.16], [2.83, 3.79, 7.24], [4.25, 5.09, 7.58], [2.83, 3.54, 9.07], [-2.83, 7.63, 9.54], [4.25, 4.71, 9.51], [2.83, 5.85, 10.02], [-1.42, 10.14, 11.37], [-1.42, 8.35, 11.88], [2.83, 5.41, 11.88], [-1.42, 6.56, 12.4], [2.83, 4.94, 13.72], [2.83, 3.15, 14.24], [-1.42, 6.09, 14.24], [-2.83, 7.24, 14.76], [4.25, 5.62, 16.08], [-1.42, 9.71, 16.59], [-2.83, 6.77, 16.59], [-1.42, 7.92, 17.11], [-2.83, 6.3, 18.43], [2.83, 4.51, 18.95], [-1.42, 7.45, 18.95], [-2.83, 8.61, 19.5], [-1.41, 6.97, 20.82], [4.24, 5.18, 21.27], [-2.82, 8.1, 21.33], [-1.42, 9.3, 21.87], [-2.86, 7.68, 23.19], [-2.57, 7.08, 25.31], [-1.43, 8.82, 23.72], [2.72, 4.02, 24.26], [1.42, 2.82, 6.67], [-4.25, 6.91, 7.16], [-0.0, 3.79, 7.24], [1.42, 5.09, 7.58], [-0.0, 3.54, 9.07], [0.0, 1.75, 9.54], [1.42, 4.71, 9.51], [-0.0, 5.85, 10.02], [1.42, 4.25, 11.37], [1.42, 2.47, 11.88], [-0.0, 5.41, 11.88], [-4.25, 6.56, 12.4], [0.0, 4.94, 13.72], [-0.0, 3.15, 14.24], [-4.25, 6.09, 14.24], [0.0, 1.36, 14.76], [1.42, 5.62, 16.08], [1.42, 3.83, 16.59], [0.0, 0.89, 16.59], [1.42, 2.04, 17.11], [0.0, 0.42, 18.43], [0.0, 4.51, 18.95], [1.42, 1.57, 18.95], [-0.01, 2.73, 19.48], [-4.25, 6.97, 20.8], [1.41, 5.19, 21.26], [-0.01, 2.24, 21.26], [1.37, 3.41, 21.81], [0.01, 1.69, 23.09], [-0.12, 11.61, 23.42], [1.39, 2.9, 23.55], [0.02, 3.64, 24.6], [1.42, 8.7, 6.67], [1.42, 6.91, 7.16], [-0.0, 9.67, 7.24], [-4.25, 5.09, 7.58], [-0.0, 9.42, 9.07], [0.0, 7.63, 9.54], [-4.25, 4.71, 9.51], [-0.0, 11.73, 10.02], [1.42, 10.14, 11.37], [1.42, 8.35, 11.88], [-0.0, 11.29, 11.88], [1.42, 6.56, 12.4], [0.0, 10.82, 13.72], [-0.0, 9.03, 14.24], [1.42, 6.09, 14.24], [-0.0, 7.24, 14.76], [-4.25, 5.62, 16.08], [1.42, 9.71, 16.59], [0.0, 6.77, 16.59], [1.42, 7.92, 17.11], [-0.0, 6.3, 18.43], [-0.0, 10.4, 18.95], [1.42, 7.45, 18.95], [0.0, 8.61, 19.51], [1.42, 6.99, 20.81], [-4.25, 5.18, 21.3], [0.0, 8.13, 21.34], [1.48, 9.31, 21.92], [0.01, 7.71, 23.17], [0.11, 6.67, 24.92], [1.43, 8.77, 23.73], [0.07, 9.96, 24.39], [-1.42, 2.82, 6.67], [4.25, 6.91, 7.16], [-2.83, 3.79, 7.24], [-1.42, 5.09, 7.58], [-2.84, 3.54, 9.07], [2.84, 7.63, 9.54], [-1.42, 4.71, 9.51], [-2.83, 5.85, 10.02], [-1.42, 4.25, 11.37], [-1.42, 2.47, 11.88], [-2.83, 5.41, 11.88], [4.25, 6.56, 12.4], [-2.83, 4.94, 13.72], [-2.83, 3.15, 14.24], [4.25, 6.09, 14.24], [2.83, 7.24, 14.76], [-1.42, 5.62, 16.08], [-1.42, 3.83, 16.59], [2.83, 6.77, 16.59], [-1.42, 2.04, 17.11], [2.83, 6.3, 18.43], [-2.83, 4.51, 18.95], [-1.42, 1.57, 18.95], [2.84, 8.61, 19.5], [4.25, 6.98, 20.79], [-1.41, 5.18, 21.3], [2.83, 8.13, 21.31], [-1.42, 3.41, 21.93], [2.85, 7.55, 23.12], [2.77, 5.8, 23.76], [-1.37, 2.78, 23.67], [-2.73, 3.34, 24.83], [-2.8, 7.11, 39.41], [1.74, 3.58, 37.71], [-2.8, 7.12, 35.83], [1.74, 3.59, 33.94], [-2.8, 7.12, 32.06], [1.79, 3.47, 30.14], [-3.19, 6.95, 28.09], [1.81, 3.77, 26.33], [0.6, 5.93, 39.41], [-0.53, 8.29, 37.71], [0.61, 5.95, 35.83], [-0.53, 8.29, 33.94], [0.6, 5.94, 32.06], [-0.53, 8.3, 30.31], [0.72, 5.81, 28.45], [-0.66, 8.1, 27.06], [1.74, 9.46, 39.41], [-5.06, 5.94, 37.71], [1.74, 9.47, 35.83], [-5.06, 5.94, 33.94], [1.74, 9.47, 32.06], [-5.11, 5.92, 30.22], [1.78, 9.6, 28.29], [-5.22, 5.5, 26.17], [-0.53, 2.41, 39.41], [-1.66, 4.76, 37.71], [-0.53, 2.42, 35.83], [-1.66, 4.76, 33.94], [-0.53, 2.41, 32.06], [-1.64, 4.8, 30.12], [-0.51, 2.28, 28.13], [-1.51, 4.65, 26.21], [4.01, 4.76, 39.41], [2.87, 7.11, 37.71], [4.01, 4.77, 35.83], [2.87, 7.12, 33.94], [4.01, 4.76, 32.06], [2.87, 7.16, 30.21], [3.92, 4.96, 28.18], [2.68, 7.35, 26.41]], "relaxed_positions_A": [[-1.42, 8.7, 6.67], [-1.42, 6.91, 7.16], [2.83, 3.79, 7.24], [4.25, 5.09, 7.58], [2.83, 3.54, 9.07], [-2.83, 7.63, 9.54], [4.25, 4.71, 9.51], [2.83, 5.85, 10.02], [-1.42, 10.14, 11.37], [-1.42, 8.35, 11.88], [2.83, 5.41, 11.88], [-1.42, 6.56, 12.4], [2.83, 4.94, 13.72], [2.83, 3.15, 14.24], [-1.42, 6.09, 14.24], [-2.83, 7.24, 14.76], [4.25, 5.62, 16.08], [-1.42, 9.71, 16.59], [-2.83, 6.77, 16.59], [-1.42, 7.92, 17.11], [-2.83, 6.3, 18.43], [2.83, 4.51, 18.95], [-1.42, 7.45, 18.95], [-2.83, 8.61, 19.48], [-1.41, 6.97, 20.8], [4.22, 5.18, 21.28], [-2.82, 8.09, 21.33], [-1.42, 9.3, 21.85], [-2.87, 7.65, 23.14], [-2.55, 7.05, 25.32], [-1.43, 8.76, 23.73], [2.74, 3.98, 24.25], [1.42, 2.82, 6.67], [-4.25, 6.91, 7.16], [-0.0, 3.79, 7.24], [1.42, 5.09, 7.58], [-0.0, 3.54, 9.07], [0.0, 1.75, 9.54], [1.42, 4.71, 9.51], [-0.0, 5.85, 10.02], [1.42, 4.25, 11.37], [1.42, 2.47, 11.88], [0.0, 5.41, 11.88], [-4.25, 6.56, 12.4], [0.0, 4.94, 13.72], [0.0, 3.15, 14.24], [-4.25, 6.09, 14.24], [0.0, 1.36, 14.76], [1.42, 5.62, 16.08], [1.42, 3.83, 16.59], [0.0, 0.89, 16.59], [1.42, 2.04, 17.11], [0.0, 0.42, 18.43], [0.0, 4.51, 18.95], [1.42, 1.57, 18.95], [-0.01, 2.73, 19.46], [-4.25, 6.97, 20.77], [1.41, 5.2, 21.26], [-0.01, 2.24, 21.27], [1.37, 3.42, 21.79], [0.01, 1.67, 23.07], [-0.07, 11.6, 23.42], [1.4, 2.88, 23.54], [0.03, 3.63, 24.58], [1.42, 8.7, 6.67], [1.42, 6.91, 7.16], [-0.0, 9.67, 7.24], [-4.25, 5.09, 7.58], [-0.0, 9.42, 9.07], [0.0, 7.63, 9.54], [-4.25, 4.71, 9.51], [-0.0, 11.73, 10.02], [1.42, 10.14, 11.37], [1.42, 8.35, 11.88], [0.0, 11.29, 11.88], [1.42, 6.56, 12.4], [0.0, 10.82, 13.72], [0.0, 9.03, 14.24], [1.42, 6.09, 14.24], [0.0, 7.24, 14.76], [-4.25, 5.62, 16.08], [1.42, 9.71, 16.59], [0.0, 6.77, 16.59], [1.42, 7.92, 17.11], [0.0, 6.3, 18.43], [0.0, 10.4, 18.95], [1.42, 7.45, 18.95], [0.01, 8.62, 19.49], [1.42, 6.99, 20.79], [-4.23, 5.18, 21.29], [0.01, 8.13, 21.35], [1.48, 9.31, 21.91], [0.01, 7.69, 23.14], [0.12, 6.67, 24.94], [1.42, 8.73, 23.75], [0.06, 9.95, 24.34], [-1.42, 2.82, 6.67], [4.25, 6.91, 7.16], [-2.83, 3.79, 7.24], [-1.42, 5.09, 7.58], [-2.84, 3.54, 9.07], [2.84, 7.63, 9.54], [-1.42, 4.71, 9.51], [-2.83, 5.85, 10.02], [-1.42, 4.25, 11.37], [-1.42, 2.47, 11.88], [-2.83, 5.41, 11.88], [4.25, 6.56, 12.4], [-2.83, 4.94, 13.72], [-2.83, 3.15, 14.24], [4.25, 6.09, 14.24], [2.83, 7.24, 14.76], [-1.42, 5.62, 16.08], [-1.42, 3.83, 16.59], [2.83, 6.77, 16.59], [-1.42, 2.04, 17.11], [2.83, 6.3, 18.43], [-2.83, 4.51, 18.95], [-1.42, 1.57, 18.95], [2.84, 8.62, 19.48], [4.25, 6.98, 20.77], [-1.41, 5.17, 21.3], [2.83, 8.12, 21.32], [-1.41, 3.41, 21.91], [2.86, 7.54, 23.11], [2.73, 5.8, 23.8], [-1.37, 2.76, 23.68], [-2.72, 3.38, 24.78], [-2.81, 7.11, 39.35], [1.72, 3.58, 37.66], [-2.81, 7.12, 35.77], [1.72, 3.58, 33.89], [-2.81, 7.11, 32.01], [1.76, 3.43, 30.11], [-3.23, 6.9, 28.05], [1.84, 3.82, 26.31], [0.59, 5.93, 39.35], [-0.55, 8.28, 37.66], [0.59, 5.94, 35.77], [-0.55, 8.29, 33.89], [0.59, 5.93, 32.01], [-0.55, 8.31, 30.28], [0.72, 5.8, 28.53], [-0.7, 8.07, 27.08], [1.72, 9.46, 39.35], [-5.08, 5.93, 37.66], [1.72, 9.47, 35.77], [-5.08, 5.93, 33.89], [1.72, 9.46, 32.01], [-5.14, 5.93, 30.24], [1.77, 9.62, 28.33], [-5.26, 5.44, 26.17], [-0.55, 2.4, 39.35], [-1.68, 4.75, 37.66], [-0.54, 2.41, 35.77], [-1.68, 4.76, 33.89], [-0.55, 2.41, 32.01], [-1.64, 4.81, 30.08], [-0.48, 2.2, 28.04], [-1.45, 4.63, 26.19], [3.99, 4.75, 39.35], [2.85, 7.11, 37.66], [3.99, 4.76, 35.77], [2.85, 7.11, 33.89], [3.99, 4.76, 32.01], [2.86, 7.18, 30.22], [3.88, 5.01, 28.2], [2.62, 7.41, 26.48]], "largest_force_eV_per_A": 0.044}, "notes_on_the_results": {"warnings": ["The joined cell has rearranged, moving an atom of Cu in CuAlO₂ by 2.0 Å, and another search could end elsewhere.", "The crystals have begun to react or mix, and the values include that. These atoms have lost at least half of their shortest bonds to their own crystal, and are bonded to the other: 2 Cu of CuAlO₂ (from O to Tb)."]}, "run_times": ["structure search with the learned potential PET-MAD and D3 (168 atoms): 366 s on 16 vCPUs (AMD EPYC).", "r²SCAN+rVV10 potentials and edges of a bulk crystal in our DFT code (4 atoms): 5 s on 16 vCPUs (AMD EPYC).", "HSE06 band edges of a bulk crystal in our DFT code (4 atoms): 6 s on 16 vCPUs (AMD EPYC).", "r²SCAN+rVV10 relaxation of a slab in our DFT code, 2 runs (128 to 168 atoms): 98 to 403 s each on 16 vCPUs (Intel Xeon).", "r²SCAN+rVV10 single point of a slab in our DFT code, 3 runs (128 to 168 atoms): 267 to 663 s each on 16 vCPUs (Intel Xeon).", "r²SCAN+rVV10 relaxation of a slab in our DFT code, 2 runs (40 atoms): 179 to 331 s each on 16 vCPUs (Intel Xeon).", "r²SCAN+rVV10 single point of a slab in our DFT code, 2 runs (40 atoms): 246 to 270 s each on 16 vCPUs (Intel Xeon).", "r²SCAN+rVV10 relaxation of a slab in our DFT code (168 atoms): 2,529 s on 16 vCPUs (Intel Xeon)."]}